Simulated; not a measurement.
{"material": "P6₃/mmc Nb₂AlC(0001) on Pm-3m SrMnO₃(111)", "family": "metals on semiconductors and insulators", "design": {"substrate": "SrMnO3", "film": "Nb2AlC", "fit": 1}, "method": "One abrupt interface between two stoichiometric slabs in vacuum, at 0 K, with the film strained to the substrate. Indices are on the axes of each space group's standard setting. Each crystal was relaxed beforehand in r²SCAN+rVV10 in VASP. The learned potential PET-MAD ranked its faces and endings, and with D3 chose the arrangement, and but for magnetic metals and some other magnets set the film's thinning and inner displacements and each slab's far face, which DFT holds as they are. r²SCAN+rVV10 in our DFT code (PAW, 480 eV, dipole correction) relaxed up to 6 Å on each side of the interface, and the same atoms of each slab alone, for up to three pairs of endings. The values are those of the pair with the highest work of separation less the cost of its two cuts, which is the potential's less what the bare slabs gain in DFT. Band edges are those of the unstrained bulk crystals in HSE06, plus any spin–orbit shift from r²SCAN in VASP, lined up by the atoms' potentials in each slab's middle, and followed to the interface along any field there.", "check_against_measurements": {"summary": "The barriers were compared with published measurements on 249 pairs, whatever face was measured and with a pair's two barriers related by its measured gap, and were 0.45 eV off for electrons and 0.53 for holes (root mean square), with the largest misses on wide gaps. Their differences between two substrates under one metal beat predicting none, though for electrons only narrowly without the gaps of over 5 eV, but those between two metals on one substrate didn't: they were 0.44 eV off against 0.38, though 70% of those measured at 0.2 eV or more had the right sign. The works were compared with those of 62 pairs, mostly from liquid drops on ceramics or glass and then raised by 28% (the median by which the solid metals' calculated surface energies exceed their liquids' measured surface tensions), and were 0.76 J/m² too high on average, most of all on nitrides, SiC and diamond, and their differences were worse than predicting none (1.04 against 0.54 J/m²). The dipole is unchecked. Where two metals' barriers were calculated to differ by 0.65 eV or more, the measured difference was typically a third of that, so a ranking of metals is the calculation's, and may not hold in real contacts. The 25 electron barriers that were calculated at 0.6 eV or less, with 1.5 eV or more for holes, were 0.5 eV too low on average. About a fifth of the library was added after this comparison: most of its magnets, ordered alloys and semimetals, every crystal of over 24 atoms, and those with Pr, Nd or a noble gas. Eleven electron barriers with those metals, seven of them Cr's, were then 0.77 eV off, or 0.43 without Cr on BN, which was 2.2 eV too low. Three more were stopped unfinished.", "properties": {"electron barrier": {"bar": "missed, with an error in a change of substrate of 0.63 eV, against a bar of 0.40 and 1.31 for predicting no change", "least_change_taken_as_resolved": "0.65 eV"}, "hole barrier": {"bar": "missed, with an error in a change of substrate of 0.80 eV, against a bar of 0.40 and 1.71 for predicting no change", "least_change_taken_as_resolved": "0.8 eV"}}, "failed": {"a barrier's change between two metals on one substrate": "an error of 0.44 eV, against a bar of 0.40 and 0.38 for predicting no change", "work of separation": "an error in a change of 1.04 J/m², against a bar of 0.45 and 0.54 for predicting no change"}}, "known_limit": "Against measurements of liquid metals on crystals with a gap, this method's works of separation did worse than predicting no change. They are those of ideal, clean faces, and can be many times the measured ones, above all on diamond, SiC and nitrides. Our DFT code often warns that a k-mesh, which is shifted off Γ, lacks the crystal's symmetry. For 107 bulk crystals with that warning, the HSE06 gaps were within 0.1 eV of VASP's. Its effect on the slabs is untested.", "warnings": ["HSE06 can miss a magnet's gap by over 1 eV. It makes those of iron(III)'s and chromium(III)'s oxides too wide, and those of manganese(II)'s compounds too narrow.", "Nothing tests how far the two crystals would react in time, or whether this interface could be grown. Other faces, endings or oxygen contents can give very different values."], "caution": "Some of these results are doubtful; see the notes after them.", "substrate": {"formula": "SrMnO3", "space_group": "Pm-3m", "lattice_lengths_A": [3.789, 3.789, 3.789], "face": "(111)", "cells_in_the_ending": 2, "outer_planes_before_relaxing": "O₂, Mn₂ at 1.1 Å, Sr₂O₆ at 2.2 Å", "on_the_relaxed_bare_face": "each element's outermost atom lies at a depth of 0.0 Å for O, 0.2 Å for Sr and 1.5 Å for Mn", "space_group_note": "The group is that without the spins. The cell was relaxed in a magnetic order of lower symmetry.", "hse06_gap_eV": 1.95, "r2scan_rvv10_gap_without_spin_orbit_coupling_eV": 0.97, "spin_orbit_coupling_included": false, "bare_ionisation_energy_eV": 5.61, "bare_electron_affinity_eV": 3.66}, "film": {"formula": "Nb2AlC", "space_group": "P6_3/mmc", "lattice_lengths_A": [3.097, 3.097, 13.922], "face": "(0001)", "cells_in_the_ending": 1, "outer_planes_before_relaxing": "Nb, C at 1.3 Å, Nb at 2.5 Å", "on_the_relaxed_bare_face": "each element's outermost atom lies at a depth of 0.0 Å for Nb, 1.2 Å for C and 4.7 Å for Al", "note": "The lattice lengths are the unstrained crystal's, and the bare levels the strained film's.", "bare_work_function_eV": 4.81}, "fit": "6 cells of Nb₂AlC(0001) on 2 of SrMnO₃(111), with [1-100] along [01-1], in 49.7 Å² and 158 atoms; the film is strained by −0.1% and −0.1% in the plane and +0.2% along its normal", "values": {"electron_barrier_eV": 0.37, "hole_barrier_eV": 1.58, "work_of_separation_J_per_m2": 3.93, "shortest_distance_across_A": 2.04, "interface_dipole_eV": 0.78}, "standard_errors": {}, "definitions": {"electron_barrier_eV": "The substrate's conduction edge less the Fermi level.", "hole_barrier_eV": "The Fermi level less the substrate's valence edge.", "work_of_separation_J_per_m2": "The energy to part the interface into two relaxed slabs, with the film still strained.", "shortest_distance_across_A": "The shortest distance between an atom of the substrate and one of the film.", "interface_dipole_eV": "How far joining raises the film's levels against the substrate's, from where a common vacuum level puts them."}, "search": ["the learned potential PET-MAD, with D3's dispersion, relaxed 64 placings of 4 pairs of endings, and has a work of separation of 3.97 J/m² for this one", "SrMnO₃(111) is made neutral by a partly filled outer plane, and ends, before relaxing and in 2 cells of its face, in O₂, Mn₂ at 1.1 Å, Sr₂O₆ at 2.2 Å", "Nb₂AlC ends, before relaxing and in one cell of its face, in Nb, C at 1.3 Å, Nb at 2.5 Å", "the potential has no spin, and was given Ge in place of Mn"], "other_endings": ["in the same DFT with Nb₂AlC ending in Al, Nb at 2.2 Å, which ranks 0.75 J/m² behind: electron barrier 0.35 eV, hole barrier 1.60 eV, dipole +0.18 eV and work of separation 3.20 J/m², with a bare work function of 4.18 eV for Nb₂AlC and Al–O nearest across (its joined cell's furthest atom, of O, moved 2.05 Å; less sure, for states deep in a bare slab's gap, a rearranged joined cell, a rearranged bare slab and the start of a reaction or of mixing)", "in the same DFT with SrMnO₃ ending in Sr₂O₄, Mn₂ at 1.1 Å, Sr₂O₆ at 2.2 Å, which ranks 0.85 J/m² behind: electron barrier −0.05 eV, hole barrier 2.00 eV, dipole +1.21 eV and work of separation 3.37 J/m², with a bare ionisation energy of 5.60 eV for SrMnO₃ and Nb–O nearest across (its joined cell's furthest atom, of O, moved 2.26 Å; less sure, for charge in r²SCAN's own bands, a negative barrier, states deep in a bare slab's gap, a rearranged joined cell, a rearranged bare slab, the start of a reaction or of mixing and an unsettled relaxation)"], "bonding": "shortest distance across 2.04 Å (Nb–O, the film's atom first); contacts within 1.17 times their covalent radii and 0.7 Å of both atoms' shortest: Nb–O 12.1 per nm² at 2.04–2.10 Å, Nb–Mn 4.0 per nm² at 2.86–3.12 Å", "magnetism": ["bulk SrMnO₃ is antiferromagnetic, with 2.7 µB on Mn, which came lowest from 4 collinear starts in VASP's r²SCAN before it was relaxed, by 11 meV for each magnetic atom; longer and non-collinear orders weren't tried, and the real crystal's may differ", "in our DFT code's spheres, which differ from VASP's, its magnetic atoms nearest the interface have 3.0 to 3.2 µB on Mn, against 1.4 to 2.0 µB on Mn at the bare face; inside the slab they have 2.4 µB on Mn", "SrMnO₃'s cells are counted as magnetic ones, and its slab's moments needn't cancel", "SrMnO₃'s edges leave out spin–orbit coupling", "with spins started as in the bulk, the joined cell has −8.2 µB, and its parts −4.0"], "moments_of_the_structures_atoms_bohr_magnetons": [-0.0, -0.05, -0.05, -0.0, -0.06, -0.01, -2.07, -2.3, 0.11, -0.05, -0.07, -0.0, -0.06, 0.06, 0.06, -0.0, 2.18, 2.26, -0.0, 0.05, -0.0, 0.01, 0.0, -0.01, 0.02, 0.01, -2.41, -2.41, 0.0, -0.0, 0.0, 0.0, -0.01, -0.01, 0.0, -0.0, 2.38, 2.37, -0.0, 0.0, 0.0, 0.0, -0.0, 0.0, 0.0, 0.0, -2.39, -2.39, -0.0, -0.0, -0.0, 0.0, 0.0, -0.0, -0.0, -0.0, 2.38, 2.38, 0.0, 0.0, 0.0, 0.0, 0.0, 0.0, 0.0, 0.0, -2.39, -2.39, 0.0, 0.0, 0.0, 0.0, 0.0, 0.0, 0.0, -0.0, 2.37, 2.37, 0.0, 0.0, -0.0, -0.01, -0.0, 0.01, 0.0, -0.01, -2.44, -2.4, 0.01, 0.0, 0.02, -0.0, -0.02, -0.01, -0.01, 0.0, 2.13, 2.16, 0.0, -0.04, -0.03, -0.06, 0.0, -0.03, -0.02, -0.05, -3.18, -2.96, 0.0, -0.0, -0.0, -0.0, 0.0, 0.0, 0.0, 0.01, -0.0, 0.05, 0.0, 0.0, 0.0, 0.0, 0.0, -0.0, -0.01, 0.04, -0.0, -0.0, 0.0, 0.0, 0.0, 0.0, -0.01, 0.04, 0.0, 0.0, 0.0, 0.0, 0.0, -0.01, -0.0, 0.01, -0.0, -0.0, 0.0, 0.0, 0.0, 0.01, 0.0, 0.04, 0.0, -0.0, 0.0, 0.0, 0.0, -0.01, -0.0, 0.04], "structure": {"cell_A": [[2.679, 4.64, 0.0], [-8.037, 4.64, 0.0], [0.0, 0.0, 50.4]], "symbols": "Sr O O Sr O O Mn Mn O O O Sr O O O Sr Mn Mn Sr O O O Sr O O O Mn Mn O O O Sr O O O Sr Mn Mn Sr O O O Sr O O O Mn Mn O O O Sr O O O Sr Mn Mn Sr O O O Sr O O O Mn Mn O O O Sr O O O Sr Mn Mn Sr O O O Sr O O O Mn Mn O O O Sr O O O Sr Mn Mn Sr O O O Sr O O O Mn Mn O O Al Nb C Nb Al Nb C Nb Al Nb C Nb Al Nb C Nb Al Nb C Nb Al Nb C Nb Al Nb C Nb Al Nb C Nb Al Nb C Nb Al Nb C Nb Al Nb C Nb Al Nb C Nb", "substrate_atoms": 110, "positions_from_the_learned_potential_A": [[-0.2, 0.28, 6.8], [0.03, 4.68, 6.94], [-1.34, 2.37, 6.94], [-2.44, 4.54, 6.75], [-4.18, 2.43, 6.95], [-5.83, 6.07, 6.51], [-5.38, 6.21, 8.14], [-2.77, 1.64, 7.69], [-1.24, 0.77, 9.14], [-5.22, 7.86, 8.75], [-6.65, 5.49, 9.14], [-0.08, 3.2, 8.96], [-3.94, 5.4, 8.75], [-2.68, 3.12, 9.13], [-1.34, 5.43, 9.13], [-5.25, 3.05, 9.07], [-0.02, 0.05, 10.2], [-2.62, 4.62, 10.16], [-5.37, 6.19, 11.35], [-4.05, 8.48, 11.22], [0.01, 1.52, 11.36], [1.35, 3.79, 11.23], [-2.65, 1.54, 11.19], [-1.34, 3.87, 11.31], [-2.74, 6.2, 11.23], [-4.07, 3.92, 11.23], [-5.36, 3.09, 12.37], [-0.0, 3.09, 12.37], [1.34, 2.32, 13.46], [-5.36, 4.64, 13.46], [-4.02, 6.96, 13.46], [-8.04, 4.64, 13.46], [-4.02, 2.32, 13.46], [-0.0, 4.64, 13.46], [-1.34, 2.32, 13.46], [-2.68, 4.64, 13.46], [-5.36, 6.19, 14.55], [-2.68, 1.55, 14.55], [-5.36, 3.09, 15.65], [-4.02, 5.41, 15.65], [-5.36, 7.73, 15.65], [-6.7, 5.41, 15.65], [-0.0, 3.09, 15.65], [1.34, 5.41, 15.65], [-2.68, 3.09, 15.65], [-1.34, 5.41, 15.65], [-2.68, 4.64, 16.74], [0.0, 0.0, 16.74], [-6.7, 3.87, 17.84], [-2.68, 6.19, 17.84], [-4.02, 3.87, 17.84], [-5.36, 6.19, 17.84], [-1.34, 3.87, 17.84], [0.0, 1.55, 17.84], [1.34, 3.87, 17.84], [-2.68, 1.55, 17.84], [-5.36, 3.09, 18.93], [-0.0, 3.09, 18.93], [-2.68, 4.64, 20.02], [-4.02, 2.32, 20.02], [-5.36, 4.64, 20.02], [-4.02, 6.96, 20.02], [0.0, 0.0, 20.02], [1.34, 2.32, 20.02], [-0.0, 4.64, 20.02], [-1.34, 2.32, 20.02], [-2.68, 1.55, 21.12], [-5.36, 6.19, 21.12], [-4.02, 5.41, 22.21], [-2.68, 3.09, 22.21], [-1.34, 5.41, 22.21], [-5.36, 3.09, 22.21], [-1.34, 0.77, 22.21], [-5.36, 7.73, 22.21], [-6.7, 5.41, 22.21], [-0.0, 3.09, 22.21], [-2.68, 4.64, 23.3], [0.0, 0.0, 23.3], [-2.68, 1.55, 24.4], [-1.34, 3.87, 24.4], [-2.68, 6.19, 24.4], [-4.02, 3.87, 24.4], [-5.36, 6.19, 24.4], [-6.7, 3.87, 24.4], [0.0, 1.55, 24.4], [1.34, 3.87, 24.4], [-0.01, 3.09, 25.48], [-2.69, 7.73, 25.48], [-4.03, 2.33, 26.66], [-0.04, 4.64, 26.62], [-1.35, 2.33, 26.58], [-2.68, 4.64, 26.52], [1.31, 2.31, 26.66], [-5.41, 4.64, 26.64], [-4.03, 6.94, 26.56], [-5.35, 9.27, 26.54], [-2.65, 1.55, 27.71], [-5.34, 6.19, 27.74], [0.05, 3.1, 28.72], [-1.27, 0.76, 28.67], [-2.56, 3.09, 28.8], [-1.26, 5.47, 28.91], [-5.36, 3.1, 28.69], [-3.92, 5.37, 28.68], [-5.26, 7.78, 28.73], [-6.65, 5.47, 28.97], [2.65, 4.64, 29.84], [-2.63, 4.63, 29.75], [-4.76, 6.21, 31.17], [-4.83, 3.09, 31.09], [-7.44, 4.67, 43.89], [1.48, 4.66, 41.67], [-5.66, 7.76, 40.43], [-7.45, 4.66, 39.18], [1.48, 4.66, 36.94], [-7.45, 4.67, 34.7], [-5.71, 7.76, 33.47], [1.5, 4.69, 32.2], [-2.08, 1.57, 43.89], [-1.2, 6.21, 41.67], [-0.31, 4.66, 40.43], [-2.09, 1.57, 39.18], [-1.2, 6.21, 36.94], [-2.11, 1.56, 34.71], [-0.3, 4.63, 33.48], [-1.19, 6.23, 32.22], [0.6, 3.12, 43.89], [-1.2, 3.11, 41.67], [-0.31, 1.57, 40.43], [0.59, 3.12, 39.18], [-1.2, 3.12, 36.94], [0.59, 3.1, 34.71], [-0.32, 1.57, 33.48], [-1.16, 3.11, 32.28], [-4.76, 3.12, 43.89], [-3.88, 7.75, 41.67], [-2.99, 6.21, 40.43], [-4.77, 3.12, 39.18], [-3.88, 7.76, 36.94], [-4.76, 3.14, 34.7], [-2.94, 6.22, 33.46], [-3.89, 7.72, 32.28], [-2.08, 4.67, 43.89], [-3.88, 4.66, 41.67], [-2.99, 3.12, 40.43], [-2.09, 4.66, 39.18], [-3.88, 4.66, 36.94], [-2.1, 4.67, 34.69], [-2.96, 3.08, 33.46], [-3.85, 4.64, 32.22], [-4.76, 6.21, 43.89], [-6.56, 6.21, 41.67], [-5.66, 4.66, 40.43], [-4.77, 6.21, 39.18], [-6.55, 6.21, 36.94], [-4.76, 6.22, 34.7], [-5.66, 4.7, 33.47], [-6.52, 6.23, 32.19]], "relaxed_positions_A": [[-0.2, 0.28, 6.8], [0.03, 4.68, 6.94], [-1.34, 2.37, 6.94], [-2.44, 4.54, 6.75], [-4.18, 2.43, 6.95], [-5.83, 6.07, 6.51], [-5.38, 6.21, 8.14], [-2.77, 1.64, 7.69], [-1.24, 0.77, 9.14], [-5.22, 7.86, 8.75], [-6.65, 5.49, 9.14], [-0.08, 3.2, 8.96], [-3.94, 5.4, 8.75], [-2.68, 3.12, 9.13], [-1.34, 5.43, 9.13], [-5.25, 3.05, 9.07], [-0.02, 0.05, 10.2], [-2.62, 4.62, 10.16], [-5.37, 6.19, 11.35], [-4.05, 8.48, 11.22], [0.01, 1.52, 11.36], [1.35, 3.79, 11.23], [-2.65, 1.54, 11.19], [-1.34, 3.87, 11.31], [-2.74, 6.2, 11.23], [-4.07, 3.92, 11.23], [-5.36, 3.09, 12.37], [0.0, 3.09, 12.37], [1.34, 2.32, 13.46], [-5.36, 4.64, 13.46], [-4.02, 6.96, 13.46], [-8.04, 4.64, 13.46], [-4.02, 2.32, 13.46], [0.0, 4.64, 13.46], [-1.34, 2.32, 13.46], [-2.68, 4.64, 13.46], [-5.36, 6.19, 14.55], [-2.68, 1.55, 14.55], [-5.36, 3.09, 15.65], [-4.02, 5.41, 15.65], [-5.36, 7.73, 15.65], [-6.7, 5.41, 15.65], [0.0, 3.09, 15.65], [1.34, 5.41, 15.65], [-2.68, 3.09, 15.65], [-1.34, 5.41, 15.65], [-2.68, 4.64, 16.74], [0.0, 0.0, 16.74], [-6.7, 3.87, 17.84], [-2.68, 6.19, 17.84], [-4.02, 3.87, 17.84], [-5.36, 6.19, 17.84], [-1.34, 3.87, 17.84], [0.0, 1.55, 17.84], [1.34, 3.87, 17.84], [-2.68, 1.55, 17.84], [-5.36, 3.09, 18.93], [0.0, 3.09, 18.93], [-2.68, 4.64, 20.02], [-4.02, 2.32, 20.02], [-5.36, 4.64, 20.02], [-4.02, 6.96, 20.02], [0.0, 0.0, 20.02], [1.34, 2.32, 20.02], [0.0, 4.64, 20.02], [-1.34, 2.32, 20.02], [-2.68, 1.55, 21.12], [-5.36, 6.19, 21.12], [-4.02, 5.41, 22.21], [-2.68, 3.09, 22.21], [-1.34, 5.41, 22.21], [-5.36, 3.09, 22.21], [-1.34, 0.77, 22.21], [-5.36, 7.73, 22.21], [-6.7, 5.41, 22.21], [0.0, 3.09, 22.21], [-2.68, 4.64, 23.3], [0.0, 0.0, 23.3], [-2.68, 1.55, 24.4], [-1.34, 3.87, 24.4], [-2.68, 6.19, 24.4], [-4.02, 3.87, 24.4], [-5.36, 6.19, 24.4], [-6.7, 3.87, 24.4], [0.0, 1.55, 24.4], [1.34, 3.87, 24.4], [0.02, 3.09, 25.51], [-2.66, 7.73, 25.49], [-4.0, 2.33, 26.64], [-0.09, 4.6, 26.69], [-1.31, 2.24, 26.56], [-2.66, 4.63, 26.48], [1.37, 2.34, 26.6], [-5.37, 4.64, 26.57], [-3.98, 6.94, 26.54], [-5.32, 9.28, 26.53], [-2.58, 1.57, 27.79], [-5.26, 6.19, 27.74], [0.16, 3.07, 28.65], [-1.28, 0.74, 28.76], [-2.37, 3.12, 28.77], [-1.13, 5.73, 29.18], [-5.31, 3.13, 28.58], [-3.89, 5.37, 28.68], [-5.18, 7.73, 28.74], [-6.55, 5.51, 28.86], [2.78, 4.65, 29.79], [-2.5, 4.66, 29.71], [-5.0, 6.14, 31.09], [-5.07, 3.1, 31.03], [-7.7, 4.62, 43.8], [1.22, 4.62, 41.58], [-5.92, 7.71, 40.34], [-7.7, 4.62, 39.09], [1.23, 4.62, 36.85], [-7.7, 4.62, 34.6], [-5.96, 7.74, 33.37], [1.21, 4.66, 32.17], [-2.34, 1.53, 43.8], [-1.46, 6.16, 41.58], [-0.56, 4.62, 40.34], [-2.35, 1.53, 39.09], [-1.45, 6.16, 36.85], [-2.37, 1.51, 34.6], [-0.58, 4.58, 33.35], [-1.46, 6.18, 32.07], [0.34, 3.07, 43.8], [-1.46, 3.07, 41.58], [-0.56, 1.53, 40.34], [0.33, 3.07, 39.09], [-1.45, 3.07, 36.85], [0.33, 3.05, 34.6], [-0.58, 1.52, 33.38], [-1.44, 3.05, 32.16], [-5.02, 3.07, 43.8], [-4.13, 7.71, 41.58], [-3.24, 6.17, 40.34], [-5.03, 3.07, 39.09], [-4.13, 7.71, 36.85], [-5.02, 3.08, 34.59], [-3.2, 6.18, 33.36], [-4.17, 7.68, 32.15], [-2.34, 4.62, 43.8], [-4.13, 4.62, 41.58], [-3.24, 3.07, 40.34], [-2.35, 4.62, 39.09], [-4.13, 4.62, 36.85], [-2.35, 4.62, 34.58], [-3.22, 3.04, 33.35], [-4.16, 4.6, 32.15], [-5.02, 6.17, 43.8], [-6.81, 6.16, 41.58], [-5.92, 4.62, 40.34], [-5.03, 6.17, 39.09], [-6.81, 6.16, 36.85], [-5.01, 6.18, 34.6], [-5.92, 4.65, 33.38], [-6.77, 6.17, 32.11]], "largest_force_eV_per_A": 0.163}, "notes_on_the_results": {"warnings": ["Alone, the slab of SrMnO₃ has states deep in its gap, as a face that isn't fully reconstructed does. Its bare levels, the dipole and the work may therefore be far from a real surface's, and so may the line-up where the crystals hardly bond.", "The joined cell has rearranged, moving an atom of O in SrMnO₃ by 2.6 Å, and another search could end elsewhere.", "The crystals have begun to react or mix, and the values include that. These atoms have lost at least half of their shortest bonds to their own crystal, and are bonded to the other: 2 O of SrMnO₃ (from Mn to Nb).", "Alone, the slab of SrMnO₃ has rearranged, moving an atom of Sr by 2.8 Å. Its bare levels are that slab's, and the work is measured against it.", "Relaxation hadn't settled in the joined cell (0.16 eV/Å)."]}, "run_times": ["structure search with the learned potential PET-MAD and D3 (158 atoms): 1,111 s on 16 vCPUs (AMD EPYC).", "r²SCAN+rVV10 potentials and edges of a bulk crystal in our DFT code (10 atoms): 9 s on 16 vCPUs (AMD EPYC).", "HSE06 band edges of a bulk crystal in our DFT code (10 atoms): 10 s on 16 vCPUs (AMD EPYC).", "r²SCAN+rVV10 relaxation of a slab in our DFT code, 5 runs (158 atoms): 4,193 to 5,881 s each on 16 vCPUs (AMD EPYC, Intel Xeon).", "r²SCAN+rVV10 single point of a slab in our DFT code, 2 runs (158 atoms): 1,653 to 5,754 s each on 60 vCPUs (AMD EPYC, Intel Xeon).", "r²SCAN+rVV10 relaxation of a slab in our DFT code, 7 runs (48 to 158 atoms): 41 to 4,156 s each on 16 vCPUs (AMD EPYC, Intel Xeon).", "r²SCAN+rVV10 single point of a slab in our DFT code, 4 runs (48 to 110 atoms): 26 to 1,138 s each on 16 vCPUs (AMD EPYC, Intel Xeon).", "r²SCAN+rVV10 single point of a slab in our DFT code (158 atoms): 691 s on 60 vCPUs (Intel Xeon)."]}